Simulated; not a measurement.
{"formula": "Pb4Sn3WO13", "space_group": "R3m", "property": "orbital make-up of the electronic states", "method": {"name": "r²SCAN, with Löwdin's projections of the states", "program": "our DFT code", "known_error": "In our tests on 61 crystals, our DFT code and VASP agreed within 0.05 eV on a centre and 1 point on a share nine times in ten, but another choice of orbitals often changes a share by 10 to 60% of itself, and typically moves a centre by 0.1 eV, or by 0.3 for an early metal's d and 0.7 for a metal's p."}, "notes": ["Our DFT code projects the states on free atoms' orbitals, made orthogonal by Löwdin's method, and our own script averages over energy, so counts and shares are approximate.", "A shell's centre is the mean energy of the middle 80% of its filled states, over all its element's atoms, and its marks are the means around their 10% and 90% points. Its count includes its share of the bonds, so a formally empty shell has one too.", "What a shell has below the lowest energy that is counted, as in the 2s bands of N, O and F, is left out, so its count can be short.", "Energies are from the valence-band top, and states are counted down to −12 eV, or −17 for Pb 6s and Sn 5s. A shell may have gaps between its marks, so its centre is a mean and needn't be a level. Weight in a distant band can pull a mark far out, and the centre too.", "The shares of the highest filled and the lowest empty state are means over any states that are degenerate with them. Those within 0.3 eV can differ, since a flatter band nearby can outweigh that state.", "The rest of the states lies in shells that aren't named, such as most elements' outer s, or in no orbital, as between the atoms. Most metals' empty p shells aren't projected on, so their neighbours' counts and shares take in part of that weight.", "These states are calculated without spin–orbit coupling, which would split Pb 6p, Sn 5p and W 5d.", "The remaining notes are on the crystal's structure and ground state.", "The gap in r²SCAN is typically 20 to 30% too narrow, by our tests.", "With spin–orbit coupling a gap in r²SCAN is usually too narrow, so it needn't be nearer the real one than the gap without."], "values": {"filled_shells": {"Pb 6s": {"electrons_per_atom": 1.8, "centre_eV": -5.76, "lower_mark_eV": -7.8, "upper_mark_eV": -0.5}, "Pb 6p": {"electrons_per_atom": 1.0, "centre_eV": -3.07, "lower_mark_eV": -5.6, "upper_mark_eV": -1.3}, "Sn 5s": {"electrons_per_atom": 0.6, "centre_eV": -6.66, "lower_mark_eV": -8.0, "upper_mark_eV": -3.9}, "Sn 5p": {"electrons_per_atom": 0.9, "centre_eV": -4.11, "lower_mark_eV": -6.2, "upper_mark_eV": -2.1}, "W 5d": {"electrons_per_atom": 3.0, "centre_eV": -4.84, "lower_mark_eV": -6.8, "upper_mark_eV": -2.5}, "O 2p": {"electrons_per_atom": 5.0, "centre_eV": -2.63, "lower_mark_eV": -5.9, "upper_mark_eV": -0.8}}, "shares_within_0.3_eV_of_the_valence_band_top_percent": {"O 2p": 73, "Pb 6s": 22, "Pb 6p": 3, "the rest": 2}, "shares_within_0.3_eV_of_the_conduction_band_bottom_percent": {"Pb 6p": 69, "O 2p": 7, "Pb 6s": 5, "Sn 5p": 2, "Sn 5s": 1, "W 5d": 1, "the rest": 15}, "shares_of_the_highest_filled_state_percent": {"O 2p": 73, "Pb 6s": 23, "Pb 6p": 2, "the rest": 2}, "shares_of_the_lowest_empty_state_percent": {"Pb 6p": 72, "O 2p": 4, "Pb 6s": 3, "Sn 5p": 2, "Sn 5s": 1, "the rest": 16}}, "structure": {"cell": {"a": 7.476, "c": 18.558}, "sites": [["Pb", "3a", 0, 0, 0], ["Pb", "9b", 0.1662, 0.8338, 0.8345], ["Sn", "9b", 0.1675, 0.8325, 0.3298], ["W", "3a", 0, 0, 0.4944], ["O", "3a", 0, 0, 0.1289], ["O", "9b", 0.1217, 0.8783, 0.4382], ["O", "9b", 0.1348, 0.8652, 0.6915], ["O", "9b", 0.2017, 0.7983, 0.9686], ["O", "9b", 0.2092, 0.7908, 0.2202]], "relaxed_in": "r²SCAN", "starting_structure": "a guess, made by putting other elements into another crystal's structure, and relaxing or resizing it with learned potentials"}, "ground_state": {"method": "r²SCAN", "program": "our DFT code", "energy_above_hull_meV_per_atom": 0, "magnetic_order": "none"}, "run_times": {"this_property": ["Our DFT code, r²SCAN single point with density of states (21 atoms, 4×4×4 k-mesh, 9×9×9 k-mesh for the density of states): 51 s on 16 vCPUs (Intel Xeon)."]}}